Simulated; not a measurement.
{"formula": "LiBa2OsN4", "space_group": "P2_1/m", "property": "plasma frequency and Fermi velocity", "method": {"name": "r²SCAN", "program": "The DFT code and BoltzTraP2 26.3.1", "known_error": "In our tests on 28 metals, its plasma frequencies missed the measured ones by 13% in the median and were mostly too high, most of all in the magnets Fe and FeSn, at 1.7 and 2.6 times the measured."}, "notes": ["BoltzTraP2 interpolated the bands from 2134 irreducible k-points. The sums over the Fermi surface are at 300 K, without spin–orbit coupling. The plasma frequency is Drude's, unscreened. All electrons are taken to have one mean free path λ, which isn't calculated. Correlations that make electrons heavier are left out.", "These are the figures of the magnetic order that is given, and can change much with that order."], "caution": "The crystal's structure or ground state is in some doubt; see the notes after the results.", "values": {"plasma_frequency_eV": 0.98, "rms_fermi_velocity_1e5_m_per_s": 1.51, "resistivity_times_mean_free_path_1e-16_ohm_m2": 86.4, "lowest_plasma_frequency_eV": 0.45, "highest_plasma_frequency_eV": 1.29, "resistivity_times_mean_free_path_along_best_axis_1e-16_ohm_m2": 48.6, "resistivity_times_mean_free_path_along_worst_axis_1e-16_ohm_m2": 363}, "structure": {"cell": {"a": 6.547, "b": 5.96, "c": 7.501, "beta": 109.95}, "sites": [["Li", "2e", 0.1484, 0.25, 0.3625], ["Ba", "2e", 0.6912, 0.25, 0.4196], ["Ba", "2e", 0.7655, 0.25, 0.9419], ["Os", "2e", 0.212, 0.25, 0.7901], ["N", "2e", 0.3751, 0.25, 0.037], ["N", "2e", 0.378, 0.25, 0.6337], ["N", "4f", 0.0365, 0.0053, 0.7374]], "relaxed_in": "r²SCAN", "starting_structure": "a guess, made by putting other elements into another crystal's structure, and relaxing or resizing it with learned potentials"}, "ground_state": {"method": "r²SCAN", "program": "dft", "energy_above_hull_meV_per_atom": 0, "magnetic_order": "antiferromagnetic"}, "notes_on_the_results": {"notes": ["The plasma frequency is 1.29 eV along b, 1.02 at 5° from c and 0.45 at 5° from the normal to the bc plane, with a root mean square of 0.98. On their own k-mesh, these sums have 0.28 states per eV and atom at the Fermi level.", "The resistivity times λ is 48.6 × 10⁻¹⁶ Ω m² along b, 88.0 at 5° from c and 363 at 5° from the normal to the bc plane, with a harmonic mean of 86.4.", "The remaining notes are on the crystal's structure and ground state.", "Only some starts reach its moments, and DFT often gives such a metal moments that the real one lacks, so this one's may not be real."]}, "run_times": {"this_property": ["r²SCAN single point with band energies, 13 runs (32 atoms, 168 k-points, spin-polarised): from 38 s (bands at 46 k-points) to 4.5 min (bands at 300 k-points) on 16 vCPUs, summing to 28 min.", "BoltzTraP2, band interpolation and Boltzmann transport, 5 runs (32 atoms, 14 bands): from 4 s (300 irreducible k-points) to 28 s (2,134 irreducible k-points) on 4 vCPUs (Intel Xeon), summing to 50 s.", "Together these used 7.5 vCPU-hours."]}}